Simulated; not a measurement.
{"formula": "Ba2Ru3O9", "space_group": "I23", "property": "lattice thermal conductivity", "of": {"temperature_K": 300}, "method": {"name": "harmonic phonons by finite displacements in r²SCAN", "program": "Our DFT code for the forces and phonopy 4.13 for the interpolation, with our own scripts for the force constants and sums", "known_error": "In our tests of r²SCAN, 11 of 136 crystals with a measured structure had an imaginary mode, and in 7 crystals whose lowest mode was at 20i to 73i cm⁻¹, VASP's lay within 9 cm⁻¹ of it."}, "notes": ["The electrons are smeared by 0.15 eV, which weakens any anomaly that comes from the Fermi surface.", "The k-points can move a metal's low modes far: in our tests a denser mesh raised one by half in one metal, and made a large imaginary one real in another.", "The spectrum is that of this magnetic state, and weak moments that the real metal lacks could hide an instability.", "The remaining notes are on the crystal's structure and ground state.", "Without a U, r²SCAN can turn an insulating oxide or halide with moments into a metal.", "r²SCAN can give a metal moments that are too large, or that the real one lacks, and can choose the wrong order."], "caution": "Some of these results are doubtful; see the notes after them.", "structure": {"cell": {"a": 9.404}, "sites": [["Ba", "8c", 0.1881, 0.1881, 0.1881], ["Ru", "12e", 0.3495, 0.5, 0], ["O", "12d", 0.3515, 0, 0], ["O", "24f", 0.0156, 0.3507, 0.7066]], "relaxed_in": "r²SCAN", "starting_structure": "a guess, made by putting other elements into another crystal's structure, and relaxing or resizing it with learned potentials"}, "values": {"conductivity_W_per_m_K": null}, "ground_state": {"method": "r²SCAN", "program": "our DFT code", "energy_above_hull_meV_per_atom": 0, "magnetic_order": "antiferromagnetic"}, "notes_on_the_results": {"notes": ["No conductivity was calculated, since the Boltzmann equation needs every phonon to be real.", "The imaginary modes weren't calculated again with more k-points, although too few can make one where the bands are steep.", "There are imaginary modes at 1 of the 3 wavevectors that were calculated. The lowest calculated mode is 177i cm⁻¹ at N. It has 73% of its kinetic energy on Ru and 25% on O. O moves furthest. So in r²SCAN the crystal would distort at 0 K, but that functional can invent such a mode in a magnetic metal. In our test it gave a stable ferromagnet (hcp Co) a mode of about 250i cm⁻¹ in two codes, where PBEsol has a real one at 266 cm⁻¹.", "The remaining notes are on the crystal's structure and ground state.", "The ground state leaves out spin–orbit coupling, which is strong on Ru, and can change or remove the moments, and with them the order and any gap."]}, "run_times": {"this_property": ["Our DFT code, r²SCAN single point, 68 runs (spin-polarised): from 81 s (56 atoms, 4×4×4 k-mesh) to 11 min (112 atoms, 32 k-points) on 16 vCPUs (AMD EPYC), summing to 6.9 h.", "phonopy, phonon spectrum and thermal properties from given force constants (28 atoms): 2 s on 4 vCPUs (Intel Xeon).", "phonopy, phonon density of states from given force constants (28 atoms): 1 s on 4 vCPUs (Intel Xeon).", "Together these used 110 vCPU-hours."]}}